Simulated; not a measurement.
{"reaction": "ReCl5 + H2O2 → Re(OOH)Cl4 + HCl", "what": "Protolysis in the gas: the OOH of H2O2 takes the place of Cl on Re, and that leaves with its H.", "about": "One reaction of two uncharged molecules in the gas. The first is a precursor for atomic layer or chemical vapour deposition, a fragment of one or the product of its earlier exchanges, and the other a co-reactant, etchant, by-product or radical that it may meet. Such reactions run where doses overlap, and are only analogues of those on a surface. The reaction was listed by rule, so the same pair may react faster in another way, and its molecules may never have been made. Each is taken as a monomer, though some, such as BH3 and many of Al's, dimerise. Formulas show which atoms are joined, and no multiple bonds.", "method": {"program": "PySCF 2.15.1, in Gaussian basis sets with density fitting. Elements beyond Kr have scalar-relativistic core potentials, and lighter ones no relativity.", "search": "The learned potential OrbMol-v2 searched each molecule's shapes, conformers and spins. It sought the path from random guesses with the bonds half made, and by drawing the free molecules together, and followed each saddle down on both sides. Isomers of one complex are taken to interconvert freely.", "structures": "The lowest few forms of each molecule and the lowest path's saddles were relaxed in ωB97X-D3(BJ), in def2-TZVP with def2-SVP on C and H. So were that path's intermediates, and the reactants' complex and the deepest one where the potential binds them by over 34 kJ/mol, in one whole spin. That functional also gave the harmonic vibrations (by finite differences), the dipoles, the Mayer bond orders and the Hirshfeld charges, whose free atoms are spherical, spin-restricted Hartree–Fock ones.", "energies": "Single points on those structures in def2-TZVPD, with no counterpoise correction. ωB97M-V is the main method, and each molecule has the spin that is lowest in it. Open shells are unrestricted, and so is a singlet saddle, pair's complex or molecule with a partly filled d shell, where ωB97X-D3(BJ) finds that lower. Those states were tested for stability only in that functional, from which the others start. The d⁰ molecules of Cr, Ru and Os were tested too, unless a doubt says otherwise, but are taken as open shells only where all four functionals prefer that by 8 kJ/mol or more, since exact exchange favours it. Other singlet molecules are restricted and untested. r²SCAN has no exact exchange, and usually puts barriers too low. Spin–orbit coupling is left out, but for the levels of free O, OH and halogen atoms, which are from separate first-order PBE0 runs in our DFT code.", "CCSD(T)": "On restricted Hartree–Fock orbitals with a frozen core, in def2-TZVPP, plus MP2's change on going to def2-QZVPP. It isn't extrapolated to a complete basis. Transition metals' outer s and p shells, and the d shells of Ga to Br and In to I, are correlated in these valence bases with no counterpoise correction, which overbinds their saddles and complexes (by up to 26 kJ/mol, or 39%, in a few tests in MP2).", "thermal_terms": "Ideal gases at 1 bar, of rigid rotors with unscaled harmonic vibrations, each in one conformer. The entropy of modes under about 100 cm⁻¹ is damped by Grimme's formula. All the methods share these terms.", "rates": "Transition-state theory from the free reactants over each saddle, with Eckart's tunnelling. That is in series with their meeting, as hard spheres 5 Å across, and with the products' parting, by detailed balance with such a meeting (or for a single product, with its falling apart at kT/h). They're forward rates, in the limit of high pressure, with any complex in a steady state. An error of 10 kJ/mol changes one eightfold at 300 °C. The shared entropies' error can be tenfold too, and isn't in the spread."}, "known_errors": ["Against measurements on small molecules, ωB97M-V missed three of our five marks. Its reaction enthalpies are off by 7 kJ/mol on average (8%) in 27 cases with no transition metal, which passed, and by 20 (24%) in 14 with one, which missed. Its 16 rates of abstraction are off threefold on average, which passed. Its 12 other rates are off twentyfold, and their changes between like cases by 106%, which missed. The worst are its only two of transition metals: Ti(NMe2)4 with NH3 is ten million times too slow, for no known reason, and Fe(CO)4 with H2, which changes spin, 20,000 times too fast. Its 20 activation energies are off by 7 kJ/mol (42%), which missed. In that order CCSD(T), which lacks that Ti case, is off by 6%, 16%, elevenfold, eightfold and 21%. Four more cases have no calculated rate. Nearly all the rates are of silanes and germanes, and none is of Mo, W, Ru, Rh or Ir, nor of an exchange between centres, a silylation, an addition to an oxo or a transfer of O.", "In 47 random cases with a rate, most of them small, a separate search from other random starts gave one over ten times higher in 1 (2%), by 300,000 times, and over ten times lower in 2.", "DFT refines only the potential's lowest saddle for a stage, unless that fails. "], "molecules": {"ReCl5": {"spin": "triplet", "other_spins_over_it_kJ_mol": {"singlet, as one determinant that mixes spins (⟨S²⟩ is 1.00 in ωB97M-V), so the pure spin's gap can be twice this": {"ωB97M-V": 32.3, "PW6B95-D3(BJ)": 27.5, "PBE0-D3(BJ)": 29.9, "r²SCAN-D4": 32.7}}, "reacting_bonds": ["Re–Cl 2.29 Å, order 1.04"], "charges_e": ["Re +0.46"], "dipole_D": 0.01, "symmetry_number": 6}, "H2O2": {"spin": "singlet", "reacting_bonds": ["H–O 0.97 Å, order 0.98"], "dipole_D": 1.85, "symmetry_number": 2}, "Re(OOH)Cl4": {"spin": "triplet", "other_spins_over_it_kJ_mol": {"singlet, as one determinant that mixes spins (⟨S²⟩ is 1.00 in ωB97M-V), so the pure spin's gap can be twice this": {"ωB97M-V": 32.4, "PW6B95-D3(BJ)": 27.9, "PBE0-D3(BJ)": 30.2, "r²SCAN-D4": 32.5}}, "reacting_bonds": ["Re–O 1.82 Å, order 1.25; summed over that group's 2 donor atoms, 1.36"], "charges_e": ["Re +0.52"], "dipole_D": 1.02, "symmetry_number": 1}, "HCl": {"spin": "singlet", "reacting_bonds": ["H–Cl 1.28 Å, order 0.99"], "dipole_D": 1.26, "symmetry_number": 1}}, "reaction_enthalpy_at_298_K_kJ_mol": {"ωB97M-V": -19.3, "PW6B95-D3(BJ)": -17.4, "PBE0-D3(BJ)": -20.7, "r²SCAN-D4": -37.5, "CCSD(T)": -26.5, "range": "20.1 kJ/mol, 83% of their mean size", "signs": "agree"}, "of_which_zero_point_kJ_mol": -9.6, "reaction_entropy_at_298_K_J_mol_K": -13.9, "ωB97M-V_reaction_free_energy_at_1_bar_kJ_mol": {"100 °C": -14.1, "200 °C": -12.8, "300 °C": -11.6, "400 °C": -10.6}, "paths": [{"whole_spin": "triplet", "tries": 288, "path": "The lowest found. A lower one may exist.", "stages": [{"saddle_between": "the reactants' complex and the products' complex, by descents in DFT", "imaginary_mode_cm-1": "940i", "enthalpy_over_the_free_reactants_at_298_K_kJ_mol": {"ωB97M-V": 12.4, "PW6B95-D3(BJ)": 15.4, "PBE0-D3(BJ)": 6.0, "r²SCAN-D4": -16.5, "CCSD(T)": 10.2, "range": "31.9 kJ/mol, 264% of their mean size", "signs": "differ"}, "of_which_zero_point_kJ_mol": -8.8, "entropy_at_298_K_J_mol_K": -164.3, "parting": ["Re–Cl 2.55 Å, order 0.53", "H–O 1.35 Å, order 0.28"], "forming": ["Re–O 1.97 Å, order 0.80; summed over that group's 2 donor atoms, 0.88", "H–Cl 1.46 Å, order 0.64"], "charge_on_the_first_reactants_atoms_e": -0.03, "spin_on_them": 1.98, "structure_Å": "Re 0.00 0.00 0.00; Cl -0.17 0.91 2.06; Cl -0.58 -2.06 0.61; Cl 2.21 -0.05 0.15; Cl 0.08 -0.78 -2.21; Cl -2.47 0.53 -0.35; O 0.45 2.13 -2.05; H 0.47 1.28 -2.56; O -0.23 1.75 -0.88; H -1.57 1.55 -0.88"}], "lowest_complexes_found": [{"what": "the reactants' complex", "enthalpy_over_the_free_reactants_at_298_K_kJ_mol": {"ωB97M-V": -54.4, "PW6B95-D3(BJ)": -49.8, "PBE0-D3(BJ)": -51.2, "r²SCAN-D4": -58.1, "range": "8.3 kJ/mol, 16% of their mean size", "signs": "agree"}, "entropy_at_298_K_J_mol_K": -156.5, "parting": ["Re–Cl 2.34 Å, order 0.92", "H–O 0.99 Å, order 0.92"], "forming": ["Re–O 2.28 Å, order 0.34; summed over that group's 2 donor atoms, 0.37", "H–Cl 2.21 Å, order 0.09"], "charge_on_the_first_reactants_atoms_e": -0.15, "spin_on_them": 1.99}]}], "rates": {"°C": [100, 200, 300, 400], "log10_rate_constant_cm3_per_molecule_and_s": {"ωB97M-V": [-16.5, -16.0, -15.7, -15.4], "PW6B95-D3(BJ)": [-16.9, -16.4, -15.9, -15.6], "PBE0-D3(BJ)": [-15.6, -15.3, -15.1, -14.9], "r²SCAN-D4": [-12.7, -13.0, -13.1, -13.2], "CCSD(T)": [-16.2, -15.8, -15.5, -15.2], "range": [4.2, 3.4, 2.8, 2.4]}, "ωB97M-V_log10_chance_per_collision": [-7.1, -6.7, -6.3, -6.1], "ωB97M-V_limited_at_300_°C_by": "a saddle", "ωB97M-V_tunnelling_factor_at_the_highest_saddle": [1.8, 1.4, 1.3, 1.2]}, "doubts": ["An open 5d shell has strong spin–orbit coupling, which is left out, and can move these energies by tens of kJ/mol."], "run_times": ["search over shapes, conformers and spins, with the learned potential OrbMol-v2, 4 runs (2 to 8 atoms): 10 to 54 s each on 4 vCPUs (AMD EPYC).", "ωB97X-D3(BJ) relaxations and vibrations, and single points in four functionals, in PySCF, 2 runs (6 to 8 atoms): 3,505 to 6,224 s each on 16 vCPUs (AMD EPYC).", "ωB97X-D3(BJ) relaxations and vibrations, and single points in four functionals, in PySCF, 2 runs (2 to 4 atoms): 8 to 23 s each on 4 vCPUs (AMD EPYC).", "search for a reaction's path, with the learned potential OrbMol-v2, 2 runs (10 atoms): 333 to 429 s each on 16 vCPUs (AMD EPYC).", "ωB97X-D3(BJ) saddle search and vibrations, and single points in four functionals, in PySCF (10 atoms): 4,246 s on 16 vCPUs (Intel Xeon).", "ωB97X-D3(BJ) relaxation of a complex, its vibrations, and single points in four functionals, in PySCF (10 atoms): 1,980 s on 16 vCPUs (Intel Xeon).", "CCSD(T) in a triple-zeta basis, and MP2 in that and a quadruple-zeta one, in PySCF, 2 runs (8 to 10 atoms): 6,344 to 19,095 s each on 32 vCPUs (AMD EPYC, Intel Xeon).", "CCSD(T) in a triple-zeta basis, and MP2 in that and a quadruple-zeta one, in PySCF (6 atoms): 4,475 s on 16 vCPUs (AMD EPYC).", "CCSD(T) in a triple-zeta basis, and MP2 in that and a quadruple-zeta one, in PySCF, 2 runs (2 to 4 atoms): 4 to 10 s each on 4 vCPUs (AMD EPYC)."]}